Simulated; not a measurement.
{"material": "P6₃mc CdS(10-10) on R-3m LaSb₅O₁₂(10-11)", "family": "junctions of semiconductors and insulators", "design": {"substrate": "LaSb5O12", "film": "CdS", "fit": 1}, "method": "One abrupt interface between two stoichiometric slabs in vacuum, at 0 K, with the film strained to the substrate. Indices are on the axes of each space group's standard setting. Each crystal was relaxed beforehand in r²SCAN+rVV10 in VASP. The learned potential PET-MAD ranked its faces and endings, and with D3 chose the arrangement, and but for magnetic metals and some other magnets set the film's thinning and inner displacements and each slab's far face, which DFT holds as they are. r²SCAN+rVV10 in our DFT code (PAW, 480 eV, dipole correction) relaxed up to 6 Å on each side of the interface, and the same atoms of each slab alone, for up to three pairs of endings. The values are those of the pair with the highest work of separation less the cost of its two cuts, which is the potential's less what the bare slabs gain in DFT. Band edges are those of the unstrained bulk crystals in HSE06, plus any spin–orbit shift from r²SCAN in VASP, lined up by the atoms' potentials in each slab's middle, and followed to the interface along any field there.", "check_against_measurements": {"summary": "The valence offsets were compared with published measurements on 103 pairs, whatever face was measured, and the conduction offsets on 40, many of them derived from measured gaps. They were 0.91 and 0.93 eV off (root mean square). Half of the valence offsets were within 0.38 eV, but 19 missed by over 1 eV, and the worst by 3.9 eV. Sorted afterwards, those with a face that is said to be made neutral by a partly filled plane, or with a warning of a field, did no better than predicting no change, and those with a gap of over 6 eV were about 1.2 eV off. The work and the dipole are unchecked. About a fifth of the library was added after this comparison: most of its magnets, ordered alloys and semimetals, every crystal of over 24 atoms, and those with Pr, Nd or a noble gas.", "properties": {"valence offset": {"bar": "missed, with a mean error in a change of 0.92 eV, against a bar of 0.35 and 1.76 for predicting no change", "least_change_taken_as_resolved": "0.95 eV"}, "conduction offset": {"bar": "missed, with a mean error in a change of 0.70 eV, against a bar of 0.35 and 1.42 for predicting no change", "least_change_taken_as_resolved": "0.95 eV"}}}, "warnings": ["Nothing tests how far the two crystals would react in time, or whether this interface could be grown. Other faces, endings or oxygen contents can give very different values."], "caution": "Some of these results are doubtful; see the notes after them.", "substrate": {"formula": "LaSb5O12", "space_group": "R-3m", "lattice_lengths_A": [7.285, 7.285, 16.403], "face": "(10-11)", "cells_in_the_ending": 2, "outer_planes_before_relaxing": "SbO₂, Sb₂ at 1.2 Å, O₄ at 1.7 Å, O₆ at 2.4 Å", "on_the_relaxed_bare_face": "each element's outermost atom lies at a depth of 0.0 Å for O, 0.4 Å for Sb and 3.4 Å for La", "hse06_gap_eV": 4.7, "r2scan_rvv10_gap_without_spin_orbit_coupling_eV": 3.91, "spin_orbit_coupling_included": true, "bare_ionisation_energy_eV": 8.24, "bare_electron_affinity_eV": 3.54}, "film": {"formula": "CdS", "space_group": "P6_3mc", "lattice_lengths_A": [4.149, 4.149, 6.761], "face": "(10-10)", "cells_in_the_ending": 1, "outer_planes_before_relaxing": "CdS, CdS at 1.2 Å", "on_the_relaxed_bare_face": "each element's outermost atom lies at a depth of 0.0 Å for S and 0.7 Å for Cd", "note": "The lattice lengths are the unstrained crystal's, and the bare levels the strained film's.", "hse06_gap_eV": 2.19, "r2scan_rvv10_gap_without_spin_orbit_coupling_eV": 1.59, "spin_orbit_coupling_included": true, "bare_ionisation_energy_eV": 6.74, "bare_electron_affinity_eV": 4.55}, "fit": "3 cells of CdS(10-10) on 2 of LaSb₅O₁₂(10-11), with [0001] along [01-1-1], in 85.4 Å² and 216 atoms; the film is strained by +4.2% and −2.7% in the plane and −0.7% along its normal", "values": {"valence_offset_eV": 1.29, "conduction_offset_eV": -1.22, "work_of_separation_J_per_m2": 0.64, "shortest_distance_across_A": 1.64, "interface_dipole_eV": -0.21, "alignment": "straddling (type I), with the lower conduction edge in CdS and the higher valence edge in CdS"}, "standard_errors": {}, "definitions": {"valence_offset_eV": "The film's valence edge less the substrate's.", "conduction_offset_eV": "The film's conduction edge less the substrate's.", "work_of_separation_J_per_m2": "The energy to part the interface into two relaxed slabs, with the film still strained.", "shortest_distance_across_A": "The shortest distance between an atom of the substrate and one of the film.", "interface_dipole_eV": "How far joining raises the film's levels against the substrate's, from where a common vacuum level puts them."}, "search": ["the learned potential PET-MAD, with D3's dispersion, relaxed 32 placings, and has a work of separation of 0.60 J/m² for this one", "LaSb₅O₁₂(10-11) is made neutral by a partly filled outer plane, and ends, before relaxing and in 2 cells of its face, in SbO₂, Sb₂ at 1.2 Å, O₄ at 1.7 Å, O₆ at 2.4 Å", "CdS ends, before relaxing and in one cell of its face, in CdS, CdS at 1.2 Å"], "other_endings": [], "bonding": "shortest distance across 1.64 Å (S–O, the film's atom first); contacts within 1.17 times their covalent radii and 0.7 Å of both atoms' shortest: S–O 1.2 per nm² at 1.64 Å, Cd–O 3.5 per nm² at 2.20–2.33 Å, Cd–Sb 1.2 per nm² at 3.24 Å", "structure": {"cell_A": [[3.052, 6.187, 0.0], [-10.745, 6.187, 0.0], [0.0, 0.0, 60.48]], "symbols": "O O Sb Sb Sb O O O O O O O O O O La Sb Sb La Sb Sb O O O O O O O O O O Sb Sb O O Sb Sb O O Sb Sb O O O O O O O O O O La Sb Sb La Sb Sb O O O O O O O O O O Sb Sb O O Sb Sb O O Sb Sb O O O O O O O O O O La Sb Sb La Sb Sb O O O O O O O O O O Sb Sb O O Sb Sb O O Sb Sb O O O O O O O O O O La Sb Sb La Sb Sb O O O O O O O O O O Sb Sb Sb O O Cd S Cd S Cd S Cd S Cd S Cd S Cd S Cd S Cd S Cd S Cd S Cd S Cd S Cd S Cd S Cd S Cd S Cd S Cd S Cd S Cd S Cd S Cd S Cd S Cd S Cd S Cd S Cd S Cd S Cd S Cd S Cd S Cd S Cd S Cd S Cd S", "substrate_atoms": 144, "positions_from_the_learned_potential_A": [[-6.25, 8.6, 7.86], [-1.38, 7.83, 8.06], [-3.05, 6.87, 8.27], [-6.69, 8.94, 9.59], [-3.04, 2.37, 9.27], [-3.91, 7.93, 9.72], [-6.22, 10.93, 9.85], [-0.2, 1.46, 9.86], [-2.52, 5.58, 9.7], [-6.79, 7.07, 10.38], [-8.44, 9.48, 10.23], [0.08, 6.93, 10.37], [-4.41, 3.24, 10.42], [-6.66, 4.44, 10.59], [-0.03, 4.34, 10.51], [-4.62, 5.77, 11.42], [-3.05, 8.86, 11.26], [-8.07, 5.66, 11.23], [2.27, 5.8, 11.26], [0.63, 2.59, 11.15], [-1.2, 5.7, 11.25], [-9.28, 7.06, 11.83], [-2.44, 7.11, 11.95], [-6.28, 10.75, 12.38], [-4.79, 8.33, 12.09], [-2.47, 4.49, 12.16], [-0.92, 2.01, 12.3], [1.43, 3.59, 12.72], [-6.83, 5.94, 12.79], [-5.37, 3.6, 12.83], [0.02, 5.94, 12.8], [-6.15, 9.08, 13.37], [-2.31, 2.88, 13.35], [2.39, 5.78, 13.94], [-4.5, 5.78, 13.94], [-6.17, 4.74, 14.22], [0.73, 4.74, 14.22], [-4.78, 9.9, 14.5], [-0.93, 3.71, 14.5], [-10.04, 6.63, 15.1], [-3.14, 6.63, 15.1], [-6.93, 5.89, 15.64], [1.42, 3.56, 15.64], [-0.03, 5.89, 15.64], [-5.48, 3.56, 15.64], [-6.83, 11.22, 16.27], [-0.66, 1.29, 16.27], [-2.98, 5.03, 16.27], [-4.5, 7.47, 16.27], [-6.86, 8.6, 16.47], [-3.01, 2.42, 16.47], [-4.64, 9.98, 17.16], [-6.17, 6.89, 17.16], [-8.09, 9.98, 17.16], [-0.8, 3.79, 17.16], [0.73, 6.89, 17.16], [-4.24, 3.79, 17.16], [1.42, 5.17, 17.86], [-5.48, 5.17, 17.86], [-9.35, 8.75, 18.06], [-7.83, 6.3, 18.06], [-2.45, 8.75, 18.06], [-0.93, 6.3, 18.06], [-1.56, 1.7, 18.69], [-6.86, 10.22, 18.69], [-5.41, 7.89, 18.69], [-3.01, 4.03, 18.69], [-9.19, 7.15, 19.23], [-2.3, 7.15, 19.23], [-0.66, 3.88, 19.83], [-4.5, 10.07, 19.83], [-6.17, 9.03, 20.11], [-2.32, 2.85, 20.11], [-7.83, 8.0, 20.39], [-0.93, 8.0, 20.39], [0.71, 4.73, 20.99], [-6.19, 4.73, 20.99], [-6.93, 10.18, 21.53], [-1.63, 1.66, 21.53], [-3.08, 3.99, 21.53], [-5.48, 7.85, 21.53], [0.86, 3.13, 22.15], [-0.66, 5.57, 22.15], [-2.98, 9.32, 22.15], [-7.56, 5.57, 22.15], [-9.91, 6.71, 22.36], [-3.01, 6.71, 22.36], [-7.69, 8.08, 23.05], [-6.17, 11.18, 23.05], [-0.4, 1.9, 23.05], [-0.8, 8.08, 23.05], [-2.32, 4.99, 23.05], [-4.24, 8.08, 23.05], [-1.63, 3.27, 23.75], [-5.48, 9.46, 23.75], [1.39, 6.85, 23.95], [-7.83, 10.59, 23.95], [-5.5, 6.85, 23.95], [-3.98, 4.41, 23.95], [-1.56, 5.99, 24.58], [0.84, 2.13, 24.58], [-8.46, 5.99, 24.58], [-3.01, 8.32, 24.58], [1.55, 5.25, 25.12], [-5.35, 5.25, 25.12], [-0.66, 8.17, 25.72], [-7.56, 8.17, 25.72], [-9.22, 7.14, 26.0], [-2.32, 7.14, 26.0], [2.9, 6.11, 26.28], [-3.98, 6.08, 26.3], [-2.37, 2.82, 26.92], [-6.21, 9.02, 26.86], [0.81, 2.1, 27.42], [-1.67, 5.97, 27.52], [-3.09, 8.28, 27.41], [-8.5, 5.9, 27.33], [0.8, 7.39, 28.02], [-3.7, 3.64, 28.18], [-6.05, 7.4, 28.03], [-7.58, 9.84, 28.01], [0.79, 4.8, 28.31], [-6.06, 4.79, 28.27], [2.96, 6.15, 28.86], [1.52, 3.1, 29.02], [-0.39, 6.19, 29.09], [-3.87, 6.16, 28.87], [-2.37, 9.24, 28.99], [-7.35, 6.17, 28.89], [-1.71, 7.53, 29.71], [-8.58, 7.52, 29.63], [-1.58, 4.94, 30.07], [-0.23, 2.42, 29.7], [-5.61, 11.12, 29.68], [-4.07, 8.6, 29.78], [-4.81, 4.03, 30.6], [0.95, 6.6, 30.5], [-8.41, 10.34, 30.46], [-6.13, 6.38, 30.45], [-1.73, 3.06, 30.79], [-5.73, 9.37, 30.6], [-5.91, 5.07, 31.91], [-0.32, 2.86, 32.27], [-4.6, 10.24, 32.0], [-7.55, 6.9, 51.88], [-5.48, 11.01, 52.62], [-4.05, 9.36, 51.4], [-5.12, 6.98, 51.27], [-9.13, 8.29, 48.85], [-10.21, 5.98, 48.95], [-5.79, 10.39, 47.74], [-6.87, 8.08, 47.73], [-7.31, 7.3, 45.36], [-8.4, 4.99, 45.36], [-4.0, 9.36, 44.17], [-5.08, 7.05, 44.17], [-9.1, 8.33, 41.79], [-10.19, 6.02, 41.8], [-5.79, 10.39, 40.61], [-6.87, 8.08, 40.6], [-7.31, 7.3, 38.22], [-8.4, 4.99, 38.23], [-4.02, 9.34, 37.22], [-5.06, 7.06, 37.16], [-9.14, 8.09, 34.62], [-7.4, 12.07, 34.35], [-5.78, 10.19, 34.0], [-6.9, 7.99, 33.51], [-0.38, 2.77, 51.88], [1.68, 6.89, 52.62], [-7.63, 11.42, 51.4], [-8.7, 9.04, 51.27], [-1.97, 4.17, 48.85], [-3.04, 1.86, 48.95], [1.38, 6.27, 47.74], [0.29, 3.96, 47.73], [-0.15, 3.18, 45.36], [-1.24, 0.86, 45.36], [-7.58, 11.43, 44.17], [-8.66, 9.11, 44.17], [-1.94, 4.21, 41.79], [-3.03, 1.89, 41.8], [1.38, 6.27, 40.61], [0.29, 3.96, 40.6], [-0.15, 3.18, 38.22], [-1.24, 0.86, 38.23], [-7.62, 11.44, 36.9], [-8.68, 9.06, 36.98], [-2.19, 4.29, 34.77], [-2.85, 1.88, 34.57], [1.6, 5.36, 32.21], [0.13, 3.8, 33.54], [-3.96, 4.84, 51.88], [-1.9, 8.95, 52.62], [-0.47, 7.3, 51.4], [-1.54, 4.91, 51.27], [-5.55, 6.23, 48.85], [-6.63, 3.92, 48.95], [-2.2, 8.33, 47.74], [-3.29, 6.02, 47.73], [-3.73, 5.24, 45.36], [-4.82, 2.93, 45.36], [-0.41, 7.3, 44.17], [-1.5, 4.99, 44.17], [-5.52, 6.27, 41.79], [-6.61, 3.96, 41.8], [-2.2, 8.33, 40.61], [-3.29, 6.02, 40.6], [-3.73, 5.24, 38.22], [-4.82, 2.93, 38.23], [-0.34, 7.38, 36.94], [-1.48, 5.05, 37.07], [-5.42, 6.42, 34.78], [-6.48, 3.98, 34.94], [-2.19, 8.13, 34.12], [-3.3, 6.08, 33.39]], "relaxed_positions_A": [[-6.25, 8.6, 7.86], [-1.38, 7.83, 8.06], [-3.05, 6.87, 8.27], [-6.69, 8.94, 9.59], [-3.04, 2.37, 9.27], [-3.91, 7.93, 9.72], [-6.22, 10.93, 9.85], [-0.2, 1.46, 9.86], [-2.52, 5.58, 9.7], [-6.79, 7.07, 10.38], [-8.44, 9.48, 10.23], [0.08, 6.93, 10.37], [-4.41, 3.24, 10.42], [-6.66, 4.44, 10.59], [-0.03, 4.34, 10.51], [-4.62, 5.77, 11.42], [-3.05, 8.86, 11.26], [-8.07, 5.66, 11.23], [2.27, 5.8, 11.26], [0.63, 2.59, 11.15], [-1.2, 5.7, 11.25], [-9.28, 7.06, 11.83], [-2.44, 7.11, 11.95], [-6.28, 10.75, 12.38], [-4.79, 8.33, 12.09], [-2.47, 4.49, 12.16], [-0.92, 2.01, 12.3], [1.43, 3.59, 12.72], [-6.83, 5.94, 12.79], [-5.37, 3.6, 12.83], [0.02, 5.94, 12.8], [-6.15, 9.08, 13.37], [-2.31, 2.88, 13.35], [2.39, 5.78, 13.94], [-4.5, 5.78, 13.94], [-6.17, 4.74, 14.22], [0.73, 4.74, 14.22], [-4.78, 9.9, 14.5], [-0.93, 3.71, 14.5], [-10.04, 6.63, 15.1], [-3.14, 6.63, 15.1], [-6.93, 5.89, 15.64], [1.42, 3.56, 15.64], [-0.03, 5.89, 15.64], [-5.48, 3.56, 15.64], [-6.83, 11.22, 16.27], [-0.66, 1.29, 16.27], [-2.98, 5.03, 16.27], [-4.5, 7.47, 16.27], [-6.86, 8.6, 16.47], [-3.01, 2.42, 16.47], [-4.64, 9.98, 17.16], [-6.17, 6.89, 17.16], [-8.09, 9.98, 17.16], [-0.8, 3.79, 17.16], [0.73, 6.89, 17.16], [-4.24, 3.79, 17.16], [1.42, 5.17, 17.86], [-5.48, 5.17, 17.86], [-9.35, 8.75, 18.06], [-7.83, 6.3, 18.06], [-2.45, 8.75, 18.06], [-0.93, 6.3, 18.06], [-1.56, 1.7, 18.69], [-6.86, 10.22, 18.69], [-5.41, 7.89, 18.69], [-3.01, 4.03, 18.69], [-9.19, 7.15, 19.23], [-2.3, 7.15, 19.23], [-0.66, 3.88, 19.83], [-4.5, 10.07, 19.83], [-6.17, 9.03, 20.11], [-2.32, 2.85, 20.11], [-7.83, 8.0, 20.39], [-0.93, 8.0, 20.39], [0.71, 4.73, 20.99], [-6.19, 4.73, 20.99], [-6.93, 10.18, 21.53], [-1.63, 1.66, 21.53], [-3.08, 3.99, 21.53], [-5.48, 7.85, 21.53], [0.86, 3.13, 22.15], [-0.66, 5.57, 22.15], [-2.98, 9.32, 22.15], [-7.56, 5.57, 22.15], [-9.91, 6.71, 22.36], [-3.01, 6.71, 22.36], [-7.69, 8.08, 23.05], [-6.17, 11.18, 23.05], [-0.4, 1.9, 23.05], [-0.8, 8.08, 23.05], [-2.32, 4.99, 23.05], [-4.24, 8.08, 23.05], [-1.63, 3.27, 23.75], [-5.48, 9.46, 23.75], [1.39, 6.85, 23.95], [-7.83, 10.59, 23.95], [-5.5, 6.85, 23.95], [-3.98, 4.41, 23.95], [-1.56, 5.99, 24.58], [0.84, 2.13, 24.58], [-8.46, 5.99, 24.58], [-3.01, 8.32, 24.58], [1.55, 5.25, 25.12], [-5.35, 5.25, 25.12], [-0.66, 8.17, 25.72], [-7.56, 8.17, 25.72], [-9.22, 7.14, 26.0], [-2.32, 7.14, 26.0], [2.9, 6.11, 26.27], [-3.98, 6.08, 26.29], [-2.37, 2.82, 26.91], [-6.21, 9.01, 26.86], [0.82, 2.1, 27.41], [-1.67, 5.98, 27.51], [-3.08, 8.29, 27.4], [-8.49, 5.91, 27.33], [0.8, 7.39, 28.01], [-3.71, 3.64, 28.16], [-6.05, 7.4, 28.03], [-7.58, 9.84, 28.01], [0.79, 4.8, 28.3], [-6.07, 4.78, 28.27], [2.97, 6.16, 28.86], [1.52, 3.1, 29.02], [-0.39, 6.19, 29.09], [-3.87, 6.16, 28.86], [-2.38, 9.24, 28.98], [-7.35, 6.17, 28.89], [-1.7, 7.54, 29.69], [-8.57, 7.53, 29.62], [-1.58, 4.94, 30.06], [-0.22, 2.43, 29.71], [-5.62, 11.12, 29.68], [-4.07, 8.59, 29.78], [-4.83, 4.02, 30.6], [0.95, 6.6, 30.49], [-8.42, 10.34, 30.46], [-6.15, 6.36, 30.45], [-1.74, 3.06, 30.77], [-5.73, 9.37, 30.59], [-5.92, 5.05, 31.91], [-0.38, 2.85, 32.28], [-4.59, 10.23, 31.99], [-7.54, 6.9, 51.89], [-5.47, 11.02, 52.64], [-4.04, 9.37, 51.41], [-5.11, 6.98, 51.28], [-9.12, 8.3, 48.87], [-10.2, 5.99, 48.97], [-5.78, 10.4, 47.76], [-6.87, 8.09, 47.75], [-7.3, 7.31, 45.37], [-8.39, 4.99, 45.38], [-3.99, 9.37, 44.19], [-5.08, 7.06, 44.18], [-9.1, 8.34, 41.8], [-10.18, 6.03, 41.81], [-5.78, 10.4, 40.62], [-6.87, 8.09, 40.62], [-7.3, 7.31, 38.24], [-8.39, 4.99, 38.24], [-4.01, 9.35, 37.24], [-5.05, 7.08, 37.18], [-9.13, 8.08, 34.62], [-7.39, 12.06, 34.35], [-5.76, 10.18, 34.0], [-6.88, 7.98, 33.51], [-0.38, 2.78, 51.89], [1.69, 6.89, 52.64], [-7.62, 11.43, 51.41], [-8.69, 9.04, 51.28], [-1.96, 4.17, 48.87], [-3.04, 1.86, 48.97], [1.38, 6.28, 47.76], [0.3, 3.96, 47.75], [-0.14, 3.18, 45.37], [-1.23, 0.87, 45.38], [-7.57, 11.43, 44.19], [-8.66, 9.12, 44.18], [-1.93, 4.21, 41.8], [-3.02, 1.9, 41.81], [1.38, 6.28, 40.62], [0.3, 3.96, 40.62], [-0.14, 3.18, 38.24], [-1.23, 0.87, 38.24], [-7.62, 11.44, 36.92], [-8.68, 9.07, 36.98], [-2.15, 4.3, 34.77], [-2.83, 1.88, 34.58], [1.59, 5.37, 32.21], [0.14, 3.79, 33.52], [-3.96, 4.84, 51.89], [-1.89, 8.96, 52.64], [-0.46, 7.31, 51.41], [-1.53, 4.92, 51.28], [-5.54, 6.24, 48.87], [-6.62, 3.92, 48.97], [-2.2, 8.34, 47.76], [-3.29, 6.03, 47.75], [-3.72, 5.25, 45.37], [-4.81, 2.93, 45.38], [-0.41, 7.31, 44.19], [-1.49, 4.99, 44.18], [-5.51, 6.28, 41.8], [-6.6, 3.96, 41.81], [-2.2, 8.34, 40.62], [-3.29, 6.03, 40.62], [-3.72, 5.25, 38.24], [-4.81, 2.93, 38.24], [-0.34, 7.38, 36.96], [-1.47, 5.05, 37.09], [-5.39, 6.42, 34.8], [-6.47, 4.01, 34.96], [-2.17, 8.17, 34.13], [-3.27, 6.1, 33.42]], "largest_force_eV_per_A": 0.029}, "notes_on_the_results": {"warnings": ["Alone, the slab of LaSb₅O₁₂ has states deep in its gap, as a face that isn't fully reconstructed does. Its bare levels, the dipole and the work may therefore be far from a real surface's, and so may the line-up where the crystals hardly bond.", "The joined cell has rearranged, moving an atom of O in LaSb₅O₁₂ by 1.4 Å and an atom of Cd in CdS by 1.6 Å, and another search could end elsewhere.", "Alone, the slab of LaSb₅O₁₂ has rearranged, moving an atom of O by 2.3 Å. Its bare levels are that slab's, and the work is measured against it."]}, "run_times": ["structure search with the learned potential PET-MAD and D3 (216 atoms): 583 s on 16 vCPUs (Intel Xeon).", "r²SCAN+rVV10 potentials and edges of a bulk crystal in our DFT code, 2 runs (4 to 18 atoms): 5 to 7 s each on 16 vCPUs (AMD EPYC, Intel Xeon).", "HSE06 band edges of a bulk crystal in our DFT code, 2 runs (4 to 18 atoms): 17 to 23 s each on 16 vCPUs (AMD EPYC, Intel Xeon).", "r²SCAN+rVV10 relaxation of a slab in our DFT code, 3 runs (72 to 216 atoms): 38 to 613 s each on 16 vCPUs (AMD EPYC).", "r²SCAN+rVV10 single point of a slab in our DFT code, 3 runs (72 to 216 atoms): 100 to 519 s each on 16 vCPUs (AMD EPYC, Intel Xeon)."]}